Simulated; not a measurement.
{"property": "ideal compressive strength", "host": "GeTe", "host_structure": "polar rhombohedral", "load": "compression along [2 -1 -1 0]", "series": ["Ideal strengths of polar rhombohedral GeTe", "The ideal strength of polar rhombohedral crystals in compression along [2 -1 -1 0]"], "definition": "The crystal is shortened along [2 -1 -1 0], which is z, with its atoms and the other five stresses relaxed. The stress and strain along z count as positive in compression. The x axis is along [0 1 -1 0]. The ideal strength is the first peak of the true stress against the engineering strain, along a path that keeps the cell's periodicity and the symmetry that the load leaves. It is an upper bound for a crystal with no defects, and real ones usually fail far below it.", "method": "r²SCAN, PBEsol and RPBE each relaxed the crystal and followed its own path, in VASP 6.6.1 (a patched build), in a cell of 2 atoms with 5,832 k-points and Gaussian smearing of 0.1 eV. All values are from plane waves to 600 eV and the PAW datasets Ge_d_GW and Te (but Te_GW in HSE06). Stresses were corrected for the basis's Pulay stress. An optimiser of ours relaxed whatever the load's symmetry leaves free, until what was left should change the stress by about 1% or 0.02 GPa, though a point, even the peak, can be some 6% high where the crystal is about to give way. The highest point was then nudged, within that symmetry, and relaxed again more tightly. A fall of under 2% or 0.03 GPa isn't counted as a peak. The peak is the highest calculated point, so its strain can be off by half a step, and its stress can be about 2% low. HSE06 is a single point at r²SCAN's peak, on 125 k-points. Its stress is the slope of its energy along that path, with r²SCAN's change to the finer mesh added, so it only estimates its own peak. The runs had no spin, and at the highest stress a start from parallel moments found no lower state. r²SCAN's path was tested near its highest stress, and further back if it was unstable there. The test took the phonons by finite displacements (Phonopy), at the 16 wavevectors of a supercell of 32 atoms with 36 k-points, and long waves in every direction from the elastic constants under that stress. It misses instabilities at other wavevectors, and any that has healed by that strain. Wavevectors are in the conventional cell's reciprocal vectors. Gaps are those on the k-mesh. There is no spin–orbit coupling, zero-point motion or temperature.", "known_errors": "Values of this sort haven't been checked against measurements. In a sample of cases, a finer k-mesh with less smearing moved most peaks by under 1%, but several metals' by up to 7%. Where a curve pauses, the mesh can also decide whether that pause counts as the first peak, and so change the value severalfold. Single points in a second code, our DFT code, on the same structures gave most peak stresses within 2%, and all over 1 GPa within 6%. Where PBEsol's peak was estimated in the same way as HSE06's, as a test, it missed that functional's own by 1% at the median, but by over 10% in a few cases.", "doubts": ["Some of these results are doubtful; see the notes after them."], "peak_stress_GPa": {"r2SCAN": 16.4, "PBEsol": 11.8, "RPBE": 12.7, "HSE06": 16.3}, "strain_at_the_peak_percent": {"r2SCAN": 19.0, "PBEsol": 15.0, "RPBE": 19.0}, "how_the_path_ends": {"r2SCAN, PBEsol and RPBE": "The stress passes through a smooth peak."}, "earlier_instability": "In r²SCAN the path becomes unstable at about 13.8% strain and 9.48 GPa, which is 58% of its highest stress, by a soft phonon at q = (0.5, 0, -1). Beyond that the crystal would leave this path. It may fail there, or turn into a less symmetric form that carries more, which wasn't followed.", "peak_stress_over_modulus_under_this_load_r2SCAN": 0.253, "unstrained_crystal": {"space_group": "R3m (160)", "conventional_cell_to_which_the_indices_refer": {"r2SCAN": {"a_ang": 4.19, "c_ang": 11.051, "gamma": 120.0}, "PBEsol": {"a_ang": 4.164, "c_ang": 10.444, "gamma": 120.0}, "RPBE": {"a_ang": 4.261, "c_ang": 11.35, "gamma": 120.0}}, "modulus_under_this_load_from_the_elastic_constants_r2SCAN_GPa": 65, "the_same_from_a_parabola_through_the_path's_first_three_points_r2SCAN_GPa": 71, "structure_r2SCAN": {"cell_ang": [[1.209, 3.684, 2.095], [1.209, 3.684, -2.095], [-2.419, 3.684, 0.0]], "atoms_ang": ["Ge 0.000 2.564 0.000", "Te 0.000 8.487 0.000"]}}, "path_r2SCAN": {"columns": ["strain_percent", "stress_GPa", "energy_meV_per_atom", "volume_change_percent", "strain_along_x_percent", "strain_along_y_percent", "the_Ge–Te_bond_that_stretches_most_ang", "gap_eV"], "rows": ["0.0 | -0.01 | 0.0 | 0.0 | 0.0 | 0.0 | 3.297 | 0.59", "0.8 | 0.53 | 0.3 | -0.3 | 0.2 | 0.3 | 3.299 | 0.52", "2.0 | 1.27 | 2.2 | -0.6 | 0.7 | 0.8 | 3.314 | 0.41", "4.0 | 2.37 | 8.7 | -0.6 | 1.6 | 1.9 | 3.358 | 0.26", "6.0 | 3.15 | 18.7 | -0.4 | 4.1 | 1.9 | 3.431 | 0.19", "8.0 | 4.28 | 32.5 | 0.1 | 6.1 | 2.9 | 3.496 | 0.16", "10.0 | 5.64 | 51.4 | 0.6 | 7.2 | 4.8 | 3.567 | 0.2", "12.0 | 7.43 | 77.1 | 0.7 | 8.1 | 6.6 | 3.635 | 0.3", "14.0 | 9.75 | 111.7 | 0.4 | 9.1 | 8.0 | 3.691 | 0.33", "16.0 | 12.8 | 158.0 | -0.5 | 10.1 | 8.8 | 3.723 | 0.1", "18.0 | 15.7 | 217.4 | -1.7 | 10.6 | 9.8 | 3.746 | 0.0", "19.0 | 16.4 | 251.1 | -2.4 | 10.2 | 10.7 | 3.747 | 0.0", "19.5 | 16.1 | 268.1 | -3.1 | 10.1 | 10.8 | 3.731 | 0.0", "20.0 | 14.3 | 283.6 | -4.2 | 9.9 | 10.5 | 3.676 | 0.0"]}, "path_PBEsol_strain_percent_and_stress_GPa": "0.0 0.0; 0.8 0.65; 2.0 1.55; 4.0 3.02; 6.0 4.45; 8.0 5.7; 10.0 7.02; 12.0 8.76; 14.0 11.0; 14.8 11.8; 15.0 11.8; 15.2 11.6; 15.5 10.5; 16.0 9.54", "path_RPBE_strain_percent_and_stress_GPa": "0.0 0.0; 0.8 0.48; 2.0 1.07; 4.0 2.04; 6.0 2.7; 6.5 2.83; 7.0 2.97; 7.5 3.15; 8.0 3.38; 10.0 4.47; 12.0 5.88; 14.0 7.77; 16.0 10.1; 18.0 12.2; 19.0 12.7; 19.5 12.6; 20.0 10.7", "at_the_highest_stress_r2SCAN": {"space_group": "Cm (8)", "stresses_xx_yy_zz_yz_xz_xy_GPa_tension_positive": [0.0, -0.01, -16.4, 0.0, 0.0, -0.01], "bonds_in_the_cell_with_their_lengths_unstrained_and_here_ang": ["2 Ge–Te: 3.30 to 3.75", "1 Ge–Te: 2.82 to 3.06", "2 Ge–Te: 2.82 to 2.65", "1 Ge–Te: 3.30 to 3.06"], "structure": {"cell_ang": [[0.873, 3.926, 1.697], [0.873, 3.926, -1.697], [-3.126, 4.379, 0.0]], "atoms_ang": ["Ge -0.156 2.793 0.000", "Te -1.224 9.438 0.000"]}}, "gaps_there_on_HSE06's_mesh_eV": {"HSE06": 0.0, "r2SCAN": 0.0}, "notes_on_the_results": {"doubts": ["HSE06's estimate is rough, since on its coarser k-mesh the same estimate of r²SCAN's own stress is 14% off."]}, "run_times": ["r²SCAN relaxation of the crystal, in VASP (2 atoms): 570 s on 16 vCPUs (AMD EPYC).", "r²SCAN relaxations along the path, in VASP, 6 runs (2 atoms): 886 to 2,043 s each on 16 vCPUs (AMD EPYC, Intel Xeon).", "r²SCAN single point at the peak, and a trial of moments, in VASP (2 atoms): 1,299 s on 16 vCPUs (AMD EPYC).", "HSE06 single point at the peak, in VASP (2 atoms): 419 s on 32 vCPUs (AMD EPYC).", "r²SCAN single point at the peak, in VASP (2 atoms): 19 s on 16 vCPUs (AMD EPYC).", "r²SCAN phonons and stiffness of the unstrained crystal, in VASP (32 atoms): 3,924 s on 32 vCPUs (AMD EPYC).", "r²SCAN phonons and stiffness of the strained crystal, in VASP, 5 runs (32 atoms): 6,095 to 7,097 s each on 32 vCPUs (AMD EPYC).", "PBEsol relaxation of the crystal, in VASP (2 atoms): 159 s on 16 vCPUs (AMD EPYC).", "PBEsol relaxations along the path, in VASP, 3 runs (2 atoms): 358 to 1,234 s each on 16 vCPUs (AMD EPYC, Intel Xeon).", "RPBE relaxation of the crystal, in VASP (2 atoms): 196 s on 16 vCPUs (AMD EPYC).", "RPBE relaxations along the path, in VASP, 3 runs (2 atoms): 1,391 to 1,638 s each on 16 vCPUs (AMD EPYC, Intel Xeon)."]}